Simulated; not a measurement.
{"material": "Fm-3m Au(100) on P4₂/m PdS(001)", "family": "metals on semiconductors and insulators", "design": {"substrate": "PdS", "film": "Au", "fit": 1}, "method": "One abrupt interface between two stoichiometric slabs in vacuum, at 0 K, with the film strained to the substrate. Indices are on the axes of each space group's standard setting. Each crystal was relaxed beforehand in r²SCAN+rVV10 in VASP. The learned potential PET-MAD ranked its faces and endings, and with D3 chose the arrangement, and but for magnetic metals and some other magnets set the film's thinning and inner displacements and each slab's far face, which DFT holds as they are. r²SCAN+rVV10 in our DFT code (PAW, 480 eV, dipole correction) relaxed up to 6 Å on each side of the interface, and the same atoms of each slab alone, for up to three pairs of endings. The values are those of the pair with the highest work of separation less the cost of its two cuts, which is the potential's less what the bare slabs gain in DFT. Band edges are those of the unstrained bulk crystals in HSE06, plus any spin–orbit shift from r²SCAN in VASP, lined up by the atoms' potentials in each slab's middle, and followed to the interface along any field there.", "check_against_measurements": {"summary": "The barriers were compared with published measurements on 249 pairs, whatever face was measured and with a pair's two barriers related by its measured gap, and were 0.45 eV off for electrons and 0.53 for holes (root mean square), with the largest misses on wide gaps. Their differences between two substrates under one metal beat predicting none, though for electrons only narrowly without the gaps of over 5 eV, but those between two metals on one substrate didn't: they were 0.44 eV off against 0.38, though 70% of those measured at 0.2 eV or more had the right sign. The works were compared with those of 62 pairs, mostly from liquid drops on ceramics or glass and then raised by 28% (the median by which the solid metals' calculated surface energies exceed their liquids' measured surface tensions), and were 0.76 J/m² too high on average, most of all on nitrides, SiC and diamond, and their differences were worse than predicting none (1.04 against 0.54 J/m²). The dipole is unchecked. Where two metals' barriers were calculated to differ by 0.65 eV or more, the measured difference was typically a third of that, so a ranking of metals is the calculation's, and may not hold in real contacts. The 25 electron barriers that were calculated at 0.6 eV or less, with 1.5 eV or more for holes, were 0.5 eV too low on average. About a fifth of the library was added after this comparison: most of its magnets, ordered alloys and semimetals, every crystal of over 24 atoms, and those with Pr, Nd or a noble gas. Eleven electron barriers with those metals, seven of them Cr's, were then 0.77 eV off, or 0.43 without Cr on BN, which was 2.2 eV too low. Three more were stopped unfinished.", "properties": {"electron barrier": {"bar": "missed, with an error in a change of substrate of 0.63 eV, against a bar of 0.40 and 1.31 for predicting no change", "least_change_taken_as_resolved": "0.65 eV"}, "hole barrier": {"bar": "missed, with an error in a change of substrate of 0.80 eV, against a bar of 0.40 and 1.71 for predicting no change", "least_change_taken_as_resolved": "0.8 eV"}}, "failed": {"a barrier's change between two metals on one substrate": "an error of 0.44 eV, against a bar of 0.40 and 0.38 for predicting no change", "work of separation": "an error in a change of 1.04 J/m², against a bar of 0.45 and 0.54 for predicting no change"}}, "warnings": ["Nothing tests how far the two crystals would react in time, or whether this interface could be grown. Other faces, endings or oxygen contents can give very different values."], "caution": "Some of these results are doubtful; see the notes after them.", "substrate": {"formula": "PdS", "space_group": "P4_2/m", "lattice_lengths_A": [6.448, 6.448, 6.615], "face": "(001)", "cells_in_the_ending": 2, "outer_planes_before_relaxing": "Pd₃, Pd₂S₈ at 1.7 Å", "on_the_relaxed_bare_face": "each element's outermost atom lies at a depth of 0.0 Å for Pd and 0.3 Å for S", "hse06_gap_eV": 0.88, "r2scan_rvv10_gap_without_spin_orbit_coupling_eV": 0.17, "spin_orbit_coupling_included": true, "bare_ionisation_energy_eV": 6.24, "bare_electron_affinity_eV": 5.36}, "film": {"formula": "Au", "space_group": "Fm-3m", "lattice_lengths_A": [4.112, 4.112, 4.112], "face": "(100)", "cells_in_the_ending": 1, "outer_planes_before_relaxing": "Au, Au at 2.1 Å", "note": "The lattice lengths are the unstrained crystal's, and the bare levels the strained film's.", "bare_work_function_eV": 5.16}, "fit": "10 cells of Au(100) on 2 of PdS(001), with [021] along [110], in 83.1 Å² and 172 atoms; the film is strained by −0.8% and −0.8% in the plane and +1.3% along its normal", "values": {"electron_barrier_eV": -0.06, "hole_barrier_eV": 0.94, "work_of_separation_J_per_m2": 1.59, "shortest_distance_across_A": 2.48, "interface_dipole_eV": -0.14}, "standard_errors": {"electron_barrier_eV": 0.2, "hole_barrier_eV": 0.2, "interface_dipole_eV": 0.2}, "definitions": {"electron_barrier_eV": "The substrate's conduction edge less the Fermi level.", "hole_barrier_eV": "The Fermi level less the substrate's valence edge.", "work_of_separation_J_per_m2": "The energy to part the interface into two relaxed slabs, with the film still strained.", "shortest_distance_across_A": "The shortest distance between an atom of the substrate and one of the film.", "interface_dipole_eV": "How far joining raises the film's levels against the substrate's, from where a common vacuum level puts them.", "standard_errors": "Rough allowances for tied endings, a field in a slab, charge in r²SCAN's bands or a semimetal's gap on the k-mesh. They aren't statistical, and leave out the method's own error."}, "search": ["the learned potential PET-MAD, with D3's dispersion, relaxed 32 placings, and has a work of separation of 1.62 J/m² for this one", "PdS(001) is made neutral by a partly filled outer plane, and ends, before relaxing and in 2 cells of its face, in Pd₃, Pd₂S₈ at 1.7 Å"], "other_endings": [], "bonding": "shortest distance across 2.48 Å (Au–S, the film's atom first); contacts within 1.17 times their covalent radii and 0.7 Å of both atoms' shortest: Au–S 6.0 per nm² at 2.48–2.78 Å, Au–Pd 16.8 per nm² at 2.64–3.04 Å", "structure": {"cell_A": [[6.448, 6.448, 0.0], [-6.448, 6.448, 0.0], [0.0, 0.0, 48.0]], "symbols": "Pd Pd Pd S S S S Pd Pd S S S S Pd Pd Pd Pd Pd Pd S S S S Pd Pd S S S S Pd Pd Pd Pd Pd Pd S S S S Pd Pd S S S S Pd Pd Pd Pd Pd Pd S S S S Pd Pd S S S S Pd Pd Pd Pd Pd Pd S S S S Pd Pd S S S S Pd Pd Pd Pd Pd Pd S S S S Pd Pd S S S S Pd Pd Pd Pd Pd Pd S S S S Pd Pd S S S S Pd Pd Pd Au Au Au Au Au Au Au Au Au Au Au Au Au Au Au Au Au Au Au Au Au Au Au Au Au Au Au Au Au Au Au Au Au Au Au Au Au Au Au Au Au Au Au Au Au Au Au Au Au Au Au Au Au Au Au Au Au Au Au Au", "substrate_atoms": 112, "positions_from_the_learned_potential_A": [[3.25, 3.26, 7.41], [-2.42, 5.81, 7.05], [-3.04, 3.17, 7.46], [2.31, 5.37, 7.64], [-1.88, 7.77, 7.92], [-4.46, 5.19, 7.77], [4.33, 7.51, 7.74], [-0.01, 0.05, 7.87], [0.21, 6.35, 7.8], [1.32, 1.99, 8.03], [-1.2, 10.93, 8.02], [1.33, 8.43, 8.03], [-0.84, 4.19, 7.47], [0.03, 9.65, 9.55], [3.51, 4.94, 9.61], [-3.45, 8.02, 9.66], [0.0, 3.24, 9.46], [-3.1, 4.89, 9.64], [3.01, 7.95, 9.64], [-1.2, 10.89, 11.11], [1.19, 2.03, 11.09], [-1.25, 4.44, 11.04], [1.23, 8.42, 11.11], [-6.44, 6.45, 11.27], [-0.01, 6.42, 11.25], [-1.98, 7.68, 11.42], [1.99, 5.21, 11.39], [4.48, 7.67, 11.42], [-4.46, 5.21, 11.43], [3.22, 6.45, 12.91], [1.66, 3.43, 12.91], [-1.66, 9.47, 12.91], [-3.22, 6.45, 12.91], [1.66, 9.87, 12.91], [-1.66, 3.02, 12.91], [1.98, 5.2, 14.43], [-1.98, 7.69, 14.43], [-4.46, 5.2, 14.43], [4.46, 7.69, 14.43], [0.0, 0.0, 14.56], [0.0, 6.45, 14.56], [1.25, 1.98, 14.7], [-1.25, 10.91, 14.7], [1.25, 8.43, 14.7], [-1.25, 4.46, 14.7], [-0.0, 9.67, 16.22], [3.43, 4.79, 16.22], [-3.43, 8.11, 16.22], [0.0, 3.22, 16.22], [-3.02, 4.79, 16.22], [3.02, 8.11, 16.22], [-1.25, 10.91, 17.73], [1.25, 1.98, 17.73], [-1.25, 4.46, 17.73], [1.25, 8.43, 17.73], [0.0, 0.0, 17.87], [0.0, 6.45, 17.87], [-1.98, 7.69, 18.01], [1.98, 5.2, 18.01], [4.46, 7.69, 18.01], [-4.46, 5.2, 18.01], [3.22, 6.45, 19.53], [1.66, 3.43, 19.53], [-1.66, 9.47, 19.53], [-3.22, 6.45, 19.53], [1.66, 9.87, 19.53], [-1.66, 3.02, 19.53], [1.98, 5.2, 21.04], [-1.98, 7.69, 21.04], [-4.46, 5.2, 21.04], [4.46, 7.69, 21.04], [0.0, 0.0, 21.18], [0.0, 6.45, 21.18], [1.25, 1.98, 21.32], [-1.25, 10.91, 21.32], [1.25, 8.43, 21.32], [-1.25, 4.46, 21.32], [-0.0, 9.67, 22.83], [3.43, 4.79, 22.83], [-3.43, 8.11, 22.83], [0.0, 3.22, 22.83], [-3.02, 4.79, 22.83], [3.02, 8.11, 22.83], [-1.23, 10.89, 24.37], [1.24, 1.98, 24.33], [-1.24, 4.47, 24.31], [1.24, 8.47, 24.38], [0.01, 12.88, 24.48], [-0.02, 6.48, 24.51], [-2.03, 7.68, 24.69], [1.99, 5.27, 24.59], [4.48, 7.65, 24.59], [-4.44, 5.23, 24.67], [3.22, 6.49, 26.14], [1.57, 3.5, 26.07], [-1.57, 9.44, 26.2], [-3.28, 6.47, 26.27], [1.51, 9.96, 26.21], [-1.61, 3.0, 26.04], [2.0, 5.29, 27.65], [-2.06, 7.72, 27.83], [-4.55, 5.26, 27.83], [4.38, 7.7, 27.74], [6.35, 6.48, 27.88], [0.01, 6.56, 27.74], [1.12, 2.06, 27.91], [-1.18, 10.84, 28.07], [1.11, 8.57, 28.06], [-1.46, 4.6, 27.65], [3.18, 3.28, 28.43], [0.32, 4.04, 28.94], [3.21, 9.66, 28.43], [-2.03, 5.64, 40.95], [-2.68, 7.57, 38.88], [-2.03, 5.64, 36.78], [-2.64, 7.58, 34.7], [-2.05, 5.68, 32.59], [-2.55, 7.56, 30.37], [0.55, 4.35, 40.95], [-0.1, 6.28, 38.88], [0.55, 4.36, 36.78], [-0.08, 6.29, 34.67], [0.55, 4.32, 32.62], [-0.08, 6.24, 30.56], [-3.32, 9.5, 40.95], [2.48, 4.99, 38.88], [-3.31, 9.51, 36.78], [2.49, 5.0, 34.69], [-3.24, 9.48, 32.61], [2.49, 4.99, 30.58], [3.13, 9.5, 40.95], [-3.97, 4.99, 38.88], [3.13, 9.51, 36.78], [-3.96, 5.0, 34.71], [3.04, 9.5, 32.64], [-4.02, 5.13, 30.41], [-0.74, 1.77, 40.95], [-1.39, 3.7, 38.88], [-0.74, 1.78, 36.78], [-1.39, 3.72, 34.69], [-0.76, 1.76, 32.66], [-1.56, 3.64, 30.73], [-4.61, 6.92, 40.95], [1.19, 2.41, 38.88], [-4.6, 6.93, 36.78], [1.22, 2.41, 34.7], [-4.56, 6.88, 32.64], [1.32, 2.26, 30.68], [1.84, 6.92, 40.95], [1.19, 8.86, 38.88], [1.84, 6.93, 36.78], [1.18, 8.86, 34.7], [1.87, 6.94, 32.57], [1.23, 8.88, 30.48], [4.42, 5.64, 40.95], [3.77, 7.57, 38.88], [4.42, 5.64, 36.78], [3.77, 7.58, 34.71], [4.4, 5.65, 32.6], [3.77, 7.5, 30.38], [0.55, 10.79, 40.95], [-0.1, 12.73, 38.88], [0.55, 10.8, 36.78], [-0.09, 12.73, 34.7], [0.55, 10.79, 32.59], [-0.12, 12.77, 30.62], [-0.74, 8.21, 40.95], [-1.39, 10.15, 38.88], [-0.74, 8.22, 36.78], [-1.38, 10.16, 34.69], [-0.7, 8.23, 32.55], [-1.31, 10.18, 30.48]], "relaxed_positions_A": [[3.25, 3.26, 7.41], [-2.42, 5.81, 7.05], [-3.04, 3.17, 7.46], [2.31, 5.37, 7.64], [-1.88, 7.77, 7.92], [-4.46, 5.19, 7.77], [4.33, 7.51, 7.74], [-0.01, 0.05, 7.87], [0.21, 6.35, 7.8], [1.32, 1.99, 8.03], [-1.2, 10.93, 8.02], [1.33, 8.43, 8.03], [-0.84, 4.19, 7.47], [0.03, 9.65, 9.55], [3.51, 4.94, 9.61], [-3.45, 8.02, 9.66], [0.0, 3.24, 9.46], [-3.1, 4.89, 9.64], [3.01, 7.95, 9.64], [-1.2, 10.89, 11.11], [1.19, 2.03, 11.09], [-1.25, 4.44, 11.04], [1.23, 8.42, 11.11], [-6.44, 6.45, 11.27], [-0.01, 6.42, 11.25], [-1.98, 7.68, 11.42], [1.99, 5.21, 11.39], [4.48, 7.67, 11.42], [-4.46, 5.21, 11.43], [3.22, 6.45, 12.91], [1.66, 3.43, 12.91], [-1.66, 9.47, 12.91], [-3.22, 6.45, 12.91], [1.66, 9.87, 12.91], [-1.66, 3.02, 12.91], [1.98, 5.2, 14.43], [-1.98, 7.69, 14.43], [-4.46, 5.2, 14.43], [4.46, 7.69, 14.43], [0.0, 0.0, 14.56], [0.0, 6.45, 14.56], [1.25, 1.98, 14.7], [-1.25, 10.91, 14.7], [1.25, 8.43, 14.7], [-1.25, 4.46, 14.7], [0.0, 9.67, 16.22], [3.43, 4.79, 16.22], [-3.43, 8.11, 16.22], [0.0, 3.22, 16.22], [-3.02, 4.79, 16.22], [3.02, 8.11, 16.22], [-1.25, 10.91, 17.73], [1.25, 1.98, 17.73], [-1.25, 4.46, 17.73], [1.25, 8.43, 17.73], [0.0, 0.0, 17.87], [0.0, 6.45, 17.87], [-1.98, 7.69, 18.01], [1.98, 5.2, 18.01], [4.46, 7.69, 18.01], [-4.46, 5.2, 18.01], [3.22, 6.45, 19.53], [1.66, 3.43, 19.53], [-1.66, 9.47, 19.53], [-3.22, 6.45, 19.53], [1.66, 9.87, 19.53], [-1.66, 3.02, 19.53], [1.98, 5.2, 21.04], [-1.98, 7.69, 21.04], [-4.46, 5.2, 21.04], [4.46, 7.69, 21.04], [0.0, 0.0, 21.18], [0.0, 6.45, 21.18], [1.25, 1.98, 21.32], [-1.25, 10.91, 21.32], [1.25, 8.43, 21.32], [-1.25, 4.46, 21.32], [0.0, 9.67, 22.83], [3.43, 4.79, 22.83], [-3.43, 8.11, 22.83], [0.0, 3.22, 22.83], [-3.02, 4.79, 22.83], [3.02, 8.11, 22.83], [-1.24, 10.89, 24.37], [1.24, 1.98, 24.33], [-1.24, 4.48, 24.32], [1.24, 8.47, 24.38], [0.01, 12.88, 24.48], [-0.01, 6.48, 24.5], [-2.02, 7.68, 24.68], [1.99, 5.26, 24.58], [4.48, 7.67, 24.59], [-4.45, 5.22, 24.67], [3.22, 6.49, 26.13], [1.55, 3.5, 26.06], [-1.57, 9.44, 26.19], [-3.25, 6.46, 26.24], [1.51, 9.95, 26.21], [-1.6, 3.0, 26.07], [1.99, 5.25, 27.62], [-2.04, 7.71, 27.78], [-4.55, 5.26, 27.79], [4.39, 7.7, 27.72], [6.35, 6.48, 27.84], [0.02, 6.51, 27.76], [1.12, 2.06, 27.87], [-1.21, 10.84, 28.05], [1.12, 8.55, 28.04], [-1.47, 4.59, 27.7], [3.16, 3.25, 28.46], [0.34, 4.03, 28.99], [3.2, 9.62, 28.5], [-2.04, 5.62, 40.99], [-2.68, 7.55, 38.92], [-2.03, 5.63, 36.82], [-2.65, 7.57, 34.72], [-2.05, 5.69, 32.58], [-2.52, 7.58, 30.35], [0.54, 4.33, 40.99], [-0.1, 6.26, 38.92], [0.55, 4.34, 36.82], [-0.09, 6.28, 34.69], [0.55, 4.31, 32.62], [-0.07, 6.25, 30.57], [-3.33, 9.49, 40.99], [2.48, 4.98, 38.92], [-3.32, 9.5, 36.82], [2.47, 4.98, 34.71], [-3.23, 9.48, 32.62], [2.49, 4.99, 30.58], [3.12, 9.49, 40.99], [-3.97, 4.98, 38.92], [3.13, 9.5, 36.82], [-3.96, 4.99, 34.74], [3.03, 9.5, 32.67], [-4.04, 5.17, 30.38], [-0.75, 1.75, 40.99], [-1.39, 3.69, 38.92], [-0.74, 1.76, 36.82], [-1.39, 3.71, 34.71], [-0.76, 1.76, 32.66], [-1.59, 3.64, 30.75], [-4.62, 6.91, 40.99], [1.19, 2.4, 38.92], [-4.61, 6.92, 36.82], [1.21, 2.4, 34.72], [-4.57, 6.86, 32.65], [1.35, 2.24, 30.68], [1.83, 6.91, 40.99], [1.19, 8.84, 38.92], [1.84, 6.92, 36.82], [1.17, 8.85, 34.73], [1.86, 6.93, 32.59], [1.23, 8.91, 30.5], [4.41, 5.62, 40.99], [3.77, 7.55, 38.92], [4.42, 5.63, 36.82], [3.77, 7.57, 34.74], [4.4, 5.66, 32.61], [3.76, 7.5, 30.41], [0.54, 10.78, 40.99], [-0.1, 12.71, 38.92], [0.55, 10.79, 36.82], [-0.1, 12.71, 34.72], [0.53, 10.79, 32.58], [-0.14, 12.78, 30.6], [-0.75, 8.2, 40.99], [-1.39, 10.13, 38.92], [-0.74, 8.21, 36.82], [-1.39, 10.15, 34.72], [-0.7, 8.23, 32.55], [-1.32, 10.19, 30.48]], "largest_force_eV_per_A": 0.015}, "notes_on_the_results": {"known_limit": "Against measurements of liquid metals on crystals with a gap, this method's works of separation did worse than predicting no change. They are those of ideal, clean faces, and can be many times the measured ones, above all on diamond, SiC and nitrides. ", "warnings": ["Alone, the slab of PdS has states deep in its gap, as a face that isn't fully reconstructed does. Its bare levels, the dipole and the work may therefore be far from a real surface's, and so may the line-up where the crystals hardly bond.", "The Fermi level has reached r²SCAN's own conduction band, whose carriers hold it back, so the barriers are less sure. The edges are read just behind the relaxed atoms.", "A negative barrier's size isn't reliable, since the edges were corrected after the charge had settled, and the k-mesh misses the band's extremum. It means that there is little or no barrier, and that the other is about the gap.", "The joined cell has rearranged, moving an atom of Pd in PdS by 1.9 Å, and another search could end elsewhere.", "Alone, the slab of PdS has rearranged, moving an atom of Pd by 2.1 Å, much as in the joined cell. Its bare levels are that slab's, and the work is measured against it."]}, "run_times": ["structure search with the learned potential PET-MAD and D3 (172 atoms): 663 s on 16 vCPUs (AMD EPYC).", "r²SCAN+rVV10 potentials and edges of a bulk crystal in our DFT code (16 atoms): 8 s on 16 vCPUs (Intel Xeon).", "HSE06 band edges of a bulk crystal in our DFT code (16 atoms): 10 s on 16 vCPUs (AMD EPYC).", "r²SCAN+rVV10 relaxation of a slab in our DFT code, 3 runs (60 to 172 atoms): 70 to 518 s each on 16 vCPUs (Intel Xeon).", "r²SCAN+rVV10 single point of a slab in our DFT code (172 atoms): 349 s on 60 vCPUs (Intel Xeon).", "r²SCAN+rVV10 single point of a slab in our DFT code, 2 runs (60 to 112 atoms): 92 to 222 s each on 16 vCPUs (Intel Xeon)."]}